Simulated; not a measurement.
{"formula": "Cs2KLuF6", "space_group": "Fm-3m", "property": "orbital make-up of the electronic states", "method": {"name": "r²SCAN, with Löwdin's projections of the states", "program": "our DFT code", "known_error": "In our tests on 61 crystals, our DFT code and VASP agreed within 0.05 eV on a centre and 1 point on a share nine times in ten, but another choice of orbitals often changes a share by 10 to 60% of itself, and typically moves a centre by 0.1 eV, or by 0.3 for an early metal's d and 0.7 for a metal's p."}, "notes": ["Our DFT code projects the states on free atoms' orbitals, made orthogonal by Löwdin's method, and our own script averages over energy, so counts and shares are approximate.", "A shell's centre is the mean energy of the middle 80% of its filled states, over all its element's atoms, and its marks are the means around their 10% and 90% points. Its count includes its share of the bonds, so a formally empty shell has one too.", "What a shell has below the lowest energy that is counted, as in the 2s bands of N, O and F, is left out, so its count can be short.", "Energies are from the valence-band top, and states are counted down to −12 eV, or −17 for Cs 5p and K 3p. A shell may have gaps between its marks, so its centre is a mean and needn't be a level. Weight in a distant band can pull a mark far out, and the centre too.", "The shares of the highest filled and the lowest empty state are means over any states that are degenerate with them. Those within 0.3 eV can differ, since a flatter band nearby can outweigh that state.", "The empty d shell of Cs isn't projected on, so the other atoms' shares take in part of that weight.", "The d shell of Lu is wide enough to take in part of the neighbours' states, so its weight in the filled states can be too high.", "r²SCAN puts Lu's filled 4f levels too high, so their centre is too shallow, and their share of the highest filled states can be too high.", "These states are calculated without spin–orbit coupling, which would split Cs 5p and Lu 4f.", "The remaining notes are on the crystal's structure and ground state.", "r²SCAN puts Lu's filled 4f levels above fluorine's 2p band, so a fluoride's gap can be too narrow in r²SCAN. In our tests two Lu fluorides' gaps lay 1.2 to 1.3 eV under those with Y in place of Lu, against 0.2 to 0.3 in HSE06.", "The gap of a halide in r²SCAN is typically 25 to 35% too narrow, by our tests."], "caution": "Some of these results are doubtful; see the notes after them.", "structure": {"cell": {"a": 9.364}, "sites": [["Cs", "8c", 0.25, 0.25, 0.25], ["K", "4a", 0, 0, 0], ["Lu", "4b", 0.5, 0.5, 0.5], ["F", "24e", 0.2728, 0, 0]], "relaxed_in": "r²SCAN", "starting_structure": "a guess, made by putting other elements into another crystal's structure, and relaxing or resizing it with learned potentials"}, "values": {"filled_shells": {"Cs 5p": {"electrons_per_atom": 5.9, "centre_eV": -5.74, "lower_mark_eV": -5.9, "upper_mark_eV": -5.2}, "K 3p": {"electrons_per_atom": 6.0, "centre_eV": -9.98, "lower_mark_eV": -10.0, "upper_mark_eV": -10.0}, "Lu 5d": {"electrons_per_atom": 1.1, "centre_eV": -2.46, "lower_mark_eV": -4.4, "upper_mark_eV": -2.2}, "Lu 4f": {"electrons_per_atom": 14.0, "centre_eV": -0.27, "lower_mark_eV": -1.3, "upper_mark_eV": 0.0}, "F 2p": {"electrons_per_atom": 5.7, "centre_eV": -1.9, "lower_mark_eV": -2.6, "upper_mark_eV": -1.2}}, "shares_within_0.3_eV_of_the_valence_band_top_percent": {"Lu 4f": 86, "F 2p": 14}, "shares_within_0.3_eV_of_the_conduction_band_bottom_percent": {"F 2p": 1, "the rest": 99}, "shares_of_the_highest_filled_state_percent": {"Lu 4f": 78, "F 2p": 22, "the rest": 1}, "shares_of_the_lowest_empty_state_percent": {"the rest": 100}}, "ground_state": {"method": "r²SCAN", "program": "our DFT code", "energy_above_hull_meV_per_atom": 0, "magnetic_order": "none"}, "notes_on_the_results": {"notes": ["The highest energy at which Cs 5p holds most of the states is −5.51 eV, and the next band begins 2.55 eV above that. The highest energy at which K 3p holds most of the states is −9.96 eV, and the next band begins 3.90 eV above that.", "The rest of the states lies in shells that aren't named, such as most elements' outer s, or in no orbital, as between the atoms. At the conduction-band bottom it is so large that the named shells are a poor description. Most metals' empty p shells aren't projected on, so their neighbours' counts and shares take in part of that weight."]}, "run_times": {"this_property": ["Our DFT code, r²SCAN single point with density of states (10 atoms, 5×5×5 k-mesh, 10×10×10 k-mesh for the density of states): 8 s on 16 vCPUs (Intel Xeon)."]}}